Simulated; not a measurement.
{"reaction": "WO2Cl2 + BH3 → WH(O)(BH2O)Cl2", "what": "Addition in the gas: the B–H bond of BH3 adds across W=O, with H going to W.", "about": "One reaction of two uncharged molecules in the gas. The first is a precursor for atomic layer or chemical vapour deposition, a fragment of one or the product of its earlier exchanges, and the other a co-reactant, etchant, by-product or radical that it may meet. Such reactions run where doses overlap, and are only analogues of those on a surface. The reaction was listed by rule, so the same pair may react faster in another way, and its molecules may never have been made. Each is taken as a monomer, though some, such as BH3 and many of Al's, dimerise. Formulas show which atoms are joined, and no multiple bonds.", "method": {"program": "PySCF 2.15.1, in Gaussian basis sets with density fitting. Elements beyond Kr have scalar-relativistic core potentials, and lighter ones no relativity.", "search": "The learned potential OrbMol-v2 searched each molecule's shapes, conformers and spins. It sought the path from random guesses with the bonds half made, and by drawing the free molecules together, and followed each saddle down on both sides. Isomers of one complex are taken to interconvert freely.", "structures": "The lowest few forms of each molecule and the lowest path's saddles were relaxed in ωB97X-D3(BJ), in def2-TZVP with def2-SVP on C and H. So were that path's intermediates, and the reactants' complex and the deepest one where the potential binds them by over 34 kJ/mol, in one whole spin. That functional also gave the harmonic vibrations (by finite differences), the dipoles, the Mayer bond orders and the Hirshfeld charges, whose free atoms are spherical, spin-restricted Hartree–Fock ones.", "energies": "Single points on those structures in def2-TZVPD, with no counterpoise correction. ωB97M-V is the main method, and each molecule has the spin that is lowest in it. Open shells are unrestricted, and so is a singlet saddle, pair's complex or molecule with a partly filled d shell, where ωB97X-D3(BJ) finds that lower. Those states were tested for stability only in that functional, from which the others start. The d⁰ molecules of Cr, Ru and Os were tested too, unless a doubt says otherwise, but are taken as open shells only where all four functionals prefer that by 8 kJ/mol or more, since exact exchange favours it. Other singlet molecules are restricted and untested. r²SCAN has no exact exchange, and usually puts barriers too low. Spin–orbit coupling is left out, but for the levels of free O, OH and halogen atoms, which are from separate first-order PBE0 runs in our DFT code.", "CCSD(T)": "On restricted Hartree–Fock orbitals with a frozen core, in def2-TZVPP, plus MP2's change on going to def2-QZVPP. It isn't extrapolated to a complete basis. Transition metals' outer s and p shells, and the d shells of Ga to Br and In to I, are correlated in these valence bases with no counterpoise correction, which overbinds their saddles and complexes (by up to 26 kJ/mol, or 39%, in a few tests in MP2).", "thermal_terms": "Ideal gases at 1 bar, of rigid rotors with unscaled harmonic vibrations, each in one conformer. The entropy of modes under about 100 cm⁻¹ is damped by Grimme's formula. All the methods share these terms.", "rates": "Transition-state theory from the free reactants over each saddle, with Eckart's tunnelling. That is in series with their meeting, as hard spheres 5 Å across, and with the products' parting, by detailed balance with such a meeting (or for a single product, with its falling apart at kT/h). They're forward rates, in the limit of high pressure, with any complex in a steady state. An error of 10 kJ/mol changes one eightfold at 300 °C. The shared entropies' error can be tenfold too, and isn't in the spread."}, "known_errors": ["Against measurements on small molecules, ωB97M-V missed three of our five marks. Its reaction enthalpies are off by 7 kJ/mol on average (8%) in 27 cases with no transition metal, which passed, and by 20 (24%) in 14 with one, which missed. Its 16 rates of abstraction are off threefold on average, which passed. Its 12 other rates are off twentyfold, and their changes between like cases by 106%, which missed. The worst are its only two of transition metals: Ti(NMe2)4 with NH3 is ten million times too slow, for no known reason, and Fe(CO)4 with H2, which changes spin, 20,000 times too fast. Its 20 activation energies are off by 7 kJ/mol (42%), which missed. In that order CCSD(T), which lacks that Ti case, is off by 6%, 16%, elevenfold, eightfold and 21%. Four more cases have no calculated rate. Nearly all the rates are of silanes and germanes, and none is of Mo, W, Ru, Rh or Ir, nor of an exchange between centres, a silylation, an addition to an oxo or a transfer of O.", "In 47 random cases with a rate, most of them small, a separate search from other random starts gave one over ten times higher in 1 (2%), by 300,000 times, and over ten times lower in 2.", "DFT refines only the potential's lowest saddle for a stage, unless that fails. "], "molecules": {"WO2Cl2": {"spin": "singlet", "charges_e": ["W +0.78"], "dipole_D": 1.84, "symmetry_number": 2}, "BH3": {"spin": "singlet", "reacting_bonds": ["B–H 1.20 Å, order 0.98"], "charges_e": ["B +0.18"], "dipole_D": 0.0, "symmetry_number": 6}, "WH(O)(BH2O)Cl2": {"spin": "singlet", "reacting_bonds": ["W–H 1.70 Å, order 0.94", "B–O 1.36 Å, order 1.09"], "charges_e": ["W +0.73", "B +0.24"], "dipole_D": 1.96, "symmetry_number": 1}}, "the_parted_bond_in_the_product": "B–H 2.95 Å, order 0.00", "reaction_enthalpy_at_298_K_kJ_mol": {"ωB97M-V": -99.4, "PW6B95-D3(BJ)": -100.4, "PBE0-D3(BJ)": -102.1, "r²SCAN-D4": -97.0, "CCSD(T)": -82.4, "range": "19.7 kJ/mol, 20% of their mean size", "signs": "agree"}, "of_which_zero_point_kJ_mol": 11.2, "reaction_entropy_at_298_K_J_mol_K": -129.2, "ωB97M-V_reaction_free_energy_at_1_bar_kJ_mol": {"100 °C": -50.6, "200 °C": -37.0, "300 °C": -23.5, "400 °C": -10.0}, "paths": [{"whole_spin": "singlet", "tries": 64, "path": "The lowest found. A lower one may exist.", "stages": [{"no_barrier": "On the potential the free reactants can fall together into an intermediate with both the old and the new bonds with no barrier. ωB97X-D3(BJ) single points at 21 places on that approach, from +1 to -106 kJ/mol over those molecules in their lowest spins, show none over 4 kJ/mol, though one between two of them wouldn't show, and that functional and basis tend to bind more than ωB97M-V does."}, {"saddle_between": "an intermediate with both the old and the new bonds and the product, by descents in DFT", "imaginary_mode_cm-1": "131i", "enthalpy_over_the_free_reactants_at_298_K_kJ_mol": {"ωB97M-V": -77.8, "PW6B95-D3(BJ)": -77.8, "PBE0-D3(BJ)": -81.2, "r²SCAN-D4": -75.6, "CCSD(T)": -63.3, "range": "17.9 kJ/mol, 24% of their mean size", "signs": "agree"}, "of_which_zero_point_kJ_mol": 10.3, "entropy_at_298_K_J_mol_K": -142.7, "parting": ["B–H 2.26 Å, order 0.05"], "forming": ["W–H 1.72 Å, order 0.88", "B–O 1.39 Å, order 1.05"], "charge_on_the_first_reactants_atoms_e": -0.06, "structure_Å": "W 0.00 0.00 0.00; Cl 1.94 1.08 -0.52; Cl -1.27 1.79 -0.63; O -1.26 -1.29 -0.48; O 0.15 -0.20 1.65; B -0.91 -2.29 -1.36; H -1.02 -2.10 -2.54; H 0.98 -1.20 -0.75; H -0.54 -3.34 -0.90"}], "lowest_complexes_found": [{"what": "an intermediate with both the old and the new bonds", "enthalpy_over_the_free_reactants_at_298_K_kJ_mol": {"ωB97M-V": -89.0, "PW6B95-D3(BJ)": -101.0, "PBE0-D3(BJ)": -106.9, "r²SCAN-D4": -102.8, "range": "17.9 kJ/mol, 18% of their mean size", "signs": "agree"}, "entropy_at_298_K_J_mol_K": -145.0, "parting": ["B–H 1.39 Å, order 0.42"], "forming": ["W–H 1.84 Å, order 0.52", "B–O 1.49 Å, order 0.77"], "other_bonds_between_the_two": ["W–B 2.42 Å, order 0.28"], "charge_on_the_first_reactants_atoms_e": 0.08}, {"what": "the reactants' complex", "enthalpy_over_the_free_reactants_at_298_K_kJ_mol": {"ωB97M-V": -30.2, "PW6B95-D3(BJ)": -40.2, "PBE0-D3(BJ)": -42.7, "r²SCAN-D4": -44.8, "range": "14.6 kJ/mol, 37% of their mean size", "signs": "agree"}, "entropy_at_298_K_J_mol_K": -127.8, "parting": ["B–H 1.21 Å, order 0.96"], "forming": ["W–H 3.31 Å, order 0.00", "B–O 1.69 Å, order 0.45"], "charge_on_the_first_reactants_atoms_e": 0.3}]}], "rates": {"°C": [100, 200, 300, 400], "log10_rate_constant_cm3_per_molecule_and_s": {"ωB97M-V": [-9.2, -9.2, -9.1, -9.1], "PW6B95-D3(BJ)": [-9.2, -9.2, -9.1, -9.1], "PBE0-D3(BJ)": [-9.2, -9.2, -9.1, -9.1], "r²SCAN-D4": [-9.2, -9.2, -9.1, -9.1], "CCSD(T)": [-9.2, -9.2, -9.1, -9.2], "range": [0.0, 0.0, 0.0, 0.1]}, "ωB97M-V_log10_chance_per_collision": [0.0, 0.0, 0.0, 0.0], "ωB97M-V_limited_at_300_°C_by": "the reactants' meeting, so this is only a ceiling, and the need to line up can make the real rate far lower", "ωB97M-V_tunnelling_factor_at_the_highest_saddle": [1.0, 1.0, 1.0, 1.0]}, "doubts": ["A single product has to lose its energy in collisions, so at a reactor's low pressure the rate can be far lower, or the product may fall apart in another way.", "Some of these results are doubtful; see the notes after them."], "notes_on_the_results": {"doubts": ["Its highest saddle lies below the free reactants in electronic energy, where transition-state theory overstates the rate."]}, "run_times": ["search over shapes, conformers and spins, with the learned potential OrbMol-v2, 3 runs (4 to 9 atoms): 12 to 48 s each on 4 vCPUs (AMD EPYC, Intel Xeon).", "ωB97X-D3(BJ) relaxations and vibrations, and single points in four functionals, in PySCF, 2 runs (5 to 9 atoms): 180 to 621 s each on 8 vCPUs (AMD EPYC).", "ωB97X-D3(BJ) relaxations and vibrations, and single points in four functionals, in PySCF (4 atoms): 14 s on 4 vCPUs (AMD EPYC).", "search for a reaction's path, with the learned potential OrbMol-v2 (9 atoms): 146 s on 16 vCPUs (Intel Xeon).", "ωB97X-D3(BJ) single points along a path, in PySCF (9 atoms): 212 s on 8 vCPUs (Intel Xeon).", "ωB97X-D3(BJ) saddle search and vibrations, and single points in four functionals, in PySCF (9 atoms): 1,435 s on 8 vCPUs (AMD EPYC).", "ωB97X-D3(BJ) relaxation of a complex, its vibrations, and single points in four functionals, in PySCF, 2 runs (9 atoms): 419 to 852 s each on 8 vCPUs (AMD EPYC, Intel Xeon).", "CCSD(T) in a triple-zeta basis, and MP2 in that and a quadruple-zeta one, in PySCF, 2 runs (9 atoms): 850 to 1,161 s each on 16 vCPUs (AMD EPYC).", "CCSD(T) in a triple-zeta basis, and MP2 in that and a quadruple-zeta one, in PySCF (5 atoms): 248 s on 8 vCPUs (AMD EPYC).", "CCSD(T) in a triple-zeta basis, and MP2 in that and a quadruple-zeta one, in PySCF (4 atoms): 5 s on 4 vCPUs (AMD EPYC)."]}